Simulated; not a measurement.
{"series": "On CoCl₂(10-14), one Co atom takes one NMe₃ after another", "what_changes": "their number", "about": "These values are gathered from the members' own records, and the series may have further members that aren't given here. A pair of members is compared in the methods that have both. The methods disagree on it if two put it in opposite orders, each by more than any stated margin, and it's otherwise too close to tell if one is within that margin. Signs are counted likewise. A percentage is null where the mean size is within the margin. Agreement between methods doesn't show that they're right.", "quantities": [{"quantity": "the energy to take up the last ligand, in eV", "methods_and_checks": ["A model of a step in thermal atomic layer etching. Materials and reagents are varied systematically, so this pair needn't be a known or workable etch. Each value is the energy of its equation's right side less the left, so a large positive one is a very unfavourable step. What isn't in square brackets is a gas. Each gas is the one written molecule, though some would condense or form dimers, as those of Al and Ga do strongly. Plane-wave PAW DFT, with no zero-point terms. Learned potentials proposed the structures, r²SCAN+rVV10 converged them, and any other method is a single point on those. RPBE has no dispersion term, so can put a state that dispersion binds, as it does a large adsorbed molecule, far too high. This sort of step hasn't been checked against measurements on surfaces. With two or more ligands on the atom, one search alone can miss a far lower form. "], "members": [{"member": "1", "note": "[surface] + NMe₃ → [Co with 1 NMe₃]. NMe₃ is trimethylamine. HSE06-D3(BJ) is less sure here.", "r²SCAN+rVV10": -1.17, "HSE06-D3(BJ)": -1.1, "rev-vdW-DF2": -1.04, "RPBE": -0.2, "ωB97M-V": -1.25}, {"member": "2", "note": "[Co with 1 NMe₃] + NMe₃ → [Co with 2 NMe₃]. With 2 NMe₃, a form with a ligand on a neighbouring atom may lie lower. With 2 NMe₃, 2 of the surface's own Cl have gone to new sites, and that state's energy includes this, on which the methods can differ much. NMe₃ is trimethylamine. HSE06-D3(BJ) is less sure here.", "r²SCAN+rVV10": -0.36, "HSE06-D3(BJ)": -0.24, "rev-vdW-DF2": -0.41, "RPBE": 0.55, "ωB97M-V": -0.3}], "agreement": {"margin": 0.03, "all methods but RPBE": {"on_each_member's_sign": {"agree": 2, "disagree": 0}, "on_each_pair's_order": {"agree": 1, "disagree": 0}}, "all methods": {"on_each_member's_sign": {"agree": 1, "disagree": 1}, "on_each_pair's_order": {"agree": 1, "disagree": 0}}, "HSE06-D3(BJ) against r²SCAN+rVV10": {"on_each_member's_sign": {"agree": 2, "disagree": 0}, "on_each_pair's_order": {"agree": 1, "disagree": 0}, "mean_difference": 0.095, "mean_absolute_difference_as_percent_of_the_mean_size": 12.4, "mean_absolute_difference_in_changes_between_members_as_percent_of_their_mean_size": 6.2}, "rev-vdW-DF2 against r²SCAN+rVV10": {"on_each_member's_sign": {"agree": 2, "disagree": 0}, "on_each_pair's_order": {"agree": 1, "disagree": 0}, "mean_difference": 0.04, "mean_absolute_difference_as_percent_of_the_mean_size": 11.8, "mean_absolute_difference_in_changes_between_members_as_percent_of_their_mean_size": 22.2}, "ωB97M-V against r²SCAN+rVV10": {"on_each_member's_sign": {"agree": 2, "disagree": 0}, "on_each_pair's_order": {"agree": 1, "disagree": 0}, "mean_difference": -0.01, "mean_absolute_difference_as_percent_of_the_mean_size": 9.2, "mean_absolute_difference_in_changes_between_members_as_percent_of_their_mean_size": 17.3}, "RPBE against r²SCAN+rVV10": {"on_each_member's_sign": {"agree": 1, "disagree": 1}, "on_each_pair's_order": {"agree": 1, "disagree": 0}, "mean_difference": 0.94, "mean_absolute_difference_as_percent_of_the_mean_size": 122.9, "mean_absolute_difference_in_changes_between_members_as_percent_of_their_mean_size": 7.4}}}, {"quantity": "the energy for the atom to leave with its ligands, in eV", "methods_and_checks": ["A model of a step in thermal atomic layer etching. Materials and reagents are varied systematically, so this pair needn't be a known or workable etch. Each value is the energy of its equation's right side less the left, so a large positive one is a very unfavourable step. What isn't in square brackets is a gas. Each gas is the one written molecule, though some would condense or form dimers, as those of Al and Ga do strongly. Plane-wave PAW DFT, with no zero-point terms. Learned potentials proposed the structures, r²SCAN+rVV10 converged them, and any other method is a single point on those. RPBE has no dispersion term, so can put a state that dispersion binds, as it does a large adsorbed molecule, far too high. This sort of step hasn't been checked against measurements on surfaces. With two or more ligands on the atom, one search alone can miss a far lower form. "], "members": [{"member": "1", "note": "[Co with 1 NMe₃] → [vacancy] + CoCl₂(NMe₃). HSE06-D3(BJ) is less sure here.", "r²SCAN+rVV10": 2.59, "HSE06-D3(BJ)": 2.78, "rev-vdW-DF2": 1.86, "RPBE": 0.22, "ωB97M-V": 3.0}, {"member": "2", "note": "[Co with 2 NMe₃] → [vacancy] + CoCl₂(NMe₃)₂. With 2 NMe₃, a form with a ligand on a neighbouring atom may lie lower. With 2 NMe₃, 2 of the surface's own Cl have gone to new sites, and that state's energy includes this, on which the methods can differ much. HSE06-D3(BJ) is less sure here.", "r²SCAN+rVV10": 1.62, "HSE06-D3(BJ)": 1.75, "rev-vdW-DF2": 1.17, "RPBE": -0.89, "ωB97M-V": 1.94}], "agreement": {"margin": 0.03, "all methods but RPBE": {"on_each_member's_sign": {"agree": 2, "disagree": 0}, "on_each_pair's_order": {"agree": 1, "disagree": 0}}, "all methods": {"on_each_member's_sign": {"agree": 1, "disagree": 1}, "on_each_pair's_order": {"agree": 1, "disagree": 0}}, "HSE06-D3(BJ) against r²SCAN+rVV10": {"on_each_member's_sign": {"agree": 2, "disagree": 0}, "on_each_pair's_order": {"agree": 1, "disagree": 0}, "mean_difference": 0.16, "mean_absolute_difference_as_percent_of_the_mean_size": 7.6, "mean_absolute_difference_in_changes_between_members_as_percent_of_their_mean_size": 6.2}, "rev-vdW-DF2 against r²SCAN+rVV10": {"on_each_member's_sign": {"agree": 2, "disagree": 0}, "on_each_pair's_order": {"agree": 1, "disagree": 0}, "mean_difference": -0.59, "mean_absolute_difference_as_percent_of_the_mean_size": 28.0, "mean_absolute_difference_in_changes_between_members_as_percent_of_their_mean_size": 28.9}, "ωB97M-V against r²SCAN+rVV10": {"on_each_member's_sign": {"agree": 2, "disagree": 0}, "on_each_pair's_order": {"agree": 1, "disagree": 0}, "mean_difference": 0.365, "mean_absolute_difference_as_percent_of_the_mean_size": 17.3, "mean_absolute_difference_in_changes_between_members_as_percent_of_their_mean_size": 9.3}, "RPBE against r²SCAN+rVV10": {"on_each_member's_sign": {"agree": 1, "disagree": 1}, "on_each_pair's_order": {"agree": 1, "disagree": 0}, "mean_difference": -2.44, "mean_absolute_difference_as_percent_of_the_mean_size": 115.9, "mean_absolute_difference_in_changes_between_members_as_percent_of_their_mean_size": 14.4}}}, {"quantity": "the energy of the whole removal from this site, in eV", "methods_and_checks": ["A model of a step in thermal atomic layer etching. Materials and reagents are varied systematically, so this pair needn't be a known or workable etch. Each value is the energy of its equation's right side less the left, so a large positive one is a very unfavourable step. What isn't in square brackets is a gas. Each gas is the one written molecule, though some would condense or form dimers, as those of Al and Ga do strongly. Plane-wave PAW DFT, with no zero-point terms. Learned potentials proposed the structures, r²SCAN+rVV10 converged them, and any other method is a single point on those. RPBE has no dispersion term, so can put a state that dispersion binds, as it does a large adsorbed molecule, far too high. This sort of step hasn't been checked against measurements on surfaces. With two or more ligands on the atom, one search alone can miss a far lower form. "], "members": [{"member": "1", "note": "[surface] + NMe₃ → [vacancy] + CoCl₂(NMe₃). HSE06-D3(BJ) is less sure here.", "r²SCAN+rVV10": 1.41, "HSE06-D3(BJ)": 1.69, "rev-vdW-DF2": 0.83, "RPBE": 0.02, "ωB97M-V": 1.75}, {"member": "2", "note": "[surface] + 2 NMe₃ → [vacancy] + CoCl₂(NMe₃)₂. HSE06-D3(BJ) is less sure here.", "r²SCAN+rVV10": 0.09, "HSE06-D3(BJ)": 0.41, "rev-vdW-DF2": -0.28, "RPBE": -0.54, "ωB97M-V": 0.4}], "agreement": {"margin": 0.03, "all methods but RPBE": {"on_each_member's_sign": {"agree": 1, "disagree": 1}, "on_each_pair's_order": {"agree": 1, "disagree": 0}}, "all methods": {"on_each_member's_sign": {"agree": 0, "disagree": 1, "too_close_to_tell": 1}, "on_each_pair's_order": {"agree": 1, "disagree": 0}}, "HSE06-D3(BJ) against r²SCAN+rVV10": {"on_each_member's_sign": {"agree": 2, "disagree": 0}, "on_each_pair's_order": {"agree": 1, "disagree": 0}, "mean_difference": 0.3, "mean_absolute_difference_as_percent_of_the_mean_size": 40.0, "mean_absolute_difference_in_changes_between_members_as_percent_of_their_mean_size": 3.0}, "rev-vdW-DF2 against r²SCAN+rVV10": {"on_each_member's_sign": {"agree": 1, "disagree": 1}, "on_each_pair's_order": {"agree": 1, "disagree": 0}, "mean_difference": -0.475, "mean_absolute_difference_as_percent_of_the_mean_size": 63.3, "mean_absolute_difference_in_changes_between_members_as_percent_of_their_mean_size": 15.9}, "ωB97M-V against r²SCAN+rVV10": {"on_each_member's_sign": {"agree": 2, "disagree": 0}, "on_each_pair's_order": {"agree": 1, "disagree": 0}, "mean_difference": 0.325, "mean_absolute_difference_as_percent_of_the_mean_size": 43.3, "mean_absolute_difference_in_changes_between_members_as_percent_of_their_mean_size": 2.3}, "RPBE against r²SCAN+rVV10": {"on_each_member's_sign": {"agree": 0, "disagree": 1, "too_close_to_tell": 1}, "on_each_pair's_order": {"agree": 1, "disagree": 0}, "mean_difference": -1.01, "mean_absolute_difference_as_percent_of_the_mean_size": 134.7, "mean_absolute_difference_in_changes_between_members_as_percent_of_their_mean_size": 57.6}}}, {"quantity": "the energy of the whole removal from the bulk crystal, in eV", "methods_and_checks": ["A model of a step in thermal atomic layer etching. Materials and reagents are varied systematically, so this pair needn't be a known or workable etch. Each value is the energy of its equation's right side less the left, so a large positive one is a very unfavourable step. What isn't in square brackets is a gas. Each gas is the one written molecule, though some would condense or form dimers, as those of Al and Ga do strongly. Plane-wave PAW DFT, with no zero-point terms. Learned potentials proposed the structures, r²SCAN+rVV10 converged them, and any other method is a single point on those. RPBE has no dispersion term, so can put a state that dispersion binds, as it does a large adsorbed molecule, far too high. This sort of step hasn't been checked against measurements on surfaces. With two or more ligands on the atom, one search alone can miss a far lower form. "], "members": [{"member": "1", "note": "[Co's share of the crystal] + NMe₃ → CoCl₂(NMe₃).", "r²SCAN+rVV10": 0.87, "HSE06-D3(BJ)": 1.01, "rev-vdW-DF2": 0.59, "RPBE": -0.09, "ωB97M-V": 1.02}, {"member": "2", "note": "[Co's share of the crystal] + 2 NMe₃ → CoCl₂(NMe₃)₂.", "r²SCAN+rVV10": -0.46, "HSE06-D3(BJ)": -0.26, "rev-vdW-DF2": -0.51, "RPBE": -0.65, "ωB97M-V": -0.33}], "agreement": {"margin": 0.03, "all methods but RPBE": {"on_each_member's_sign": {"agree": 2, "disagree": 0}, "on_each_pair's_order": {"agree": 1, "disagree": 0}}, "all methods": {"on_each_member's_sign": {"agree": 1, "disagree": 1}, "on_each_pair's_order": {"agree": 1, "disagree": 0}}, "HSE06-D3(BJ) against r²SCAN+rVV10": {"on_each_member's_sign": {"agree": 2, "disagree": 0}, "on_each_pair's_order": {"agree": 1, "disagree": 0}, "mean_difference": 0.17, "mean_absolute_difference_as_percent_of_the_mean_size": 25.6, "mean_absolute_difference_in_changes_between_members_as_percent_of_their_mean_size": 4.5}, "rev-vdW-DF2 against r²SCAN+rVV10": {"on_each_member's_sign": {"agree": 2, "disagree": 0}, "on_each_pair's_order": {"agree": 1, "disagree": 0}, "mean_difference": -0.165, "mean_absolute_difference_as_percent_of_the_mean_size": 24.8, "mean_absolute_difference_in_changes_between_members_as_percent_of_their_mean_size": 17.3}, "ωB97M-V against r²SCAN+rVV10": {"on_each_member's_sign": {"agree": 2, "disagree": 0}, "on_each_pair's_order": {"agree": 1, "disagree": 0}, "mean_difference": 0.14, "mean_absolute_difference_as_percent_of_the_mean_size": 21.1, "mean_absolute_difference_in_changes_between_members_as_percent_of_their_mean_size": 1.5}, "RPBE against r²SCAN+rVV10": {"on_each_member's_sign": {"agree": 1, "disagree": 1}, "on_each_pair's_order": {"agree": 1, "disagree": 0}, "mean_difference": -0.575, "mean_absolute_difference_as_percent_of_the_mean_size": 86.5, "mean_absolute_difference_in_changes_between_members_as_percent_of_their_mean_size": 57.9}}}]}